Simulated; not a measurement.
{"material": "Pnnm In₄Se₃(010) on P-4m2 AlInP₂(001) [zincblende (100)]", "family": "junctions of semiconductors and insulators", "design": {"substrate": "AlInP2", "film": "In4Se3", "fit": 1}, "method": "One abrupt interface between two stoichiometric slabs in vacuum, at 0 K, with the film strained to the substrate. Indices are on the axes of each space group's standard setting. Each crystal was relaxed beforehand in r²SCAN+rVV10 in VASP. The learned potential PET-MAD ranked its faces and endings, and with D3 chose the arrangement, and but for magnetic metals and some other magnets set the film's thinning and inner displacements and each slab's far face, which DFT holds as they are. r²SCAN+rVV10 in our DFT code (PAW, 480 eV, dipole correction) relaxed up to 6 Å on each side of the interface, and the same atoms of each slab alone, for up to three pairs of endings. The values are those of the pair with the highest work of separation less the cost of its two cuts, which is the potential's less what the bare slabs gain in DFT. Band edges are those of the unstrained bulk crystals in HSE06, plus any spin–orbit shift from r²SCAN in VASP, lined up by the atoms' potentials in each slab's middle, and followed to the interface along any field there.", "check_against_measurements": {"summary": "The valence offsets were compared with published measurements on 103 pairs, whatever face was measured, and the conduction offsets on 40, many of them derived from measured gaps. They were 0.91 and 0.93 eV off (root mean square). Half of the valence offsets were within 0.38 eV, but 19 missed by over 1 eV, and the worst by 3.9 eV. Sorted afterwards, those with a face that is said to be made neutral by a partly filled plane, or with a warning of a field, did no better than predicting no change, and those with a gap of over 6 eV were about 1.2 eV off. The work and the dipole are unchecked. About a fifth of the library was added after this comparison: most of its magnets, ordered alloys and semimetals, every crystal of over 24 atoms, and those with Pr, Nd or a noble gas.", "properties": {"valence offset": {"bar": "missed, with a mean error in a change of 0.92 eV, against a bar of 0.35 and 1.76 for predicting no change", "least_change_taken_as_resolved": "0.95 eV"}, "conduction offset": {"bar": "missed, with a mean error in a change of 0.70 eV, against a bar of 0.35 and 1.42 for predicting no change", "least_change_taken_as_resolved": "0.95 eV"}}}, "warnings": ["Under this face, AlInP₂'s ordered cell has planes with unlike shares of In and Al, where a random alloy's are alike. So its bare levels and the values belong to this ordering and ending, and needn't be the alloy's.", "AlInP₂ is a small ordered cell, which stands for a crystal whose mixed atoms are usually disordered. Its gap and band edges may differ from a random one's by a few tenths of an eV.", "Only those faces of In₄Se₃ that have small cells were tried, so it may have one of lower energy.", "Nothing tests how far the two crystals would react in time, or whether this interface could be grown. Other faces, endings or oxygen contents can give very different values."], "caution": "Some of these results are doubtful; see the notes after them.", "substrate": {"formula": "AlInP2", "space_group": "P-4m2", "lattice_lengths_A": [4.0, 4.0, 5.688], "face": "(001)", "cells_in_the_ending": 2, "outer_planes_before_relaxing": "In, P₂ at 1.5 Å, Al₂ at 2.8 Å", "on_the_relaxed_bare_face": "each element's outermost atom lies at a depth of 0.0 Å for In, 0.3 Å for P and 1.7 Å for Al", "hse06_gap_eV": 2.19, "r2scan_rvv10_gap_without_spin_orbit_coupling_eV": 1.84, "spin_orbit_coupling_included": true, "bare_ionisation_energy_eV": 5.24, "bare_electron_affinity_eV": 3.05}, "film": {"formula": "In4Se3", "space_group": "Pnnm", "lattice_lengths_A": [12.372, 15.444, 4.085], "face": "(010)", "cells_in_the_ending": 1, "outer_planes_before_relaxing": "InSe, In at 1.7 Å, Se at 2.6 Å", "on_the_relaxed_bare_face": "each element's outermost atom lies at a depth of 0.0 Å for Se and 0.3 Å for In", "note": "The lattice lengths are the unstrained crystal's, and the bare levels the strained film's.", "hse06_gap_eV": 0.62, "r2scan_rvv10_gap_without_spin_orbit_coupling_eV": 0.45, "spin_orbit_coupling_included": true, "bare_ionisation_energy_eV": 4.82, "bare_electron_affinity_eV": 4.2}, "fit": "2 cells of In₄Se₃(010) on 6 of AlInP₂(001), with [001] along [010], in 96.0 Å² and 180 atoms; the film is strained by −2.1% and −3.0% in the plane and +3.1% along its normal", "values": {"valence_offset_eV": 0.43, "conduction_offset_eV": -1.13, "work_of_separation_J_per_m2": 0.42, "shortest_distance_across_A": 2.67, "interface_dipole_eV": 0.01, "alignment": "straddling (type I), with the lower conduction edge in In₄Se₃ and the higher valence edge in In₄Se₃"}, "standard_errors": {}, "definitions": {"valence_offset_eV": "The film's valence edge less the substrate's.", "conduction_offset_eV": "The film's conduction edge less the substrate's.", "work_of_separation_J_per_m2": "The energy to part the interface into two relaxed slabs, with the film still strained.", "shortest_distance_across_A": "The shortest distance between an atom of the substrate and one of the film.", "interface_dipole_eV": "How far joining raises the film's levels against the substrate's, from where a common vacuum level puts them."}, "search": ["the learned potential PET-MAD, with D3's dispersion, relaxed 32 placings, and has a work of separation of 0.48 J/m² for this one", "AlInP₂(001) is made neutral by a partly filled outer plane, and ends, before relaxing and in 2 cells of its face, in In, P₂ at 1.5 Å, Al₂ at 2.8 Å", "In₄Se₃ ends, before relaxing and in one cell of its face, in InSe, In at 1.7 Å, Se at 2.6 Å", "AlInP₂'s indices are on its ordered cell's axes, and its (001) is the (100) face of its parent zincblende"], "other_endings": [], "bonding": "shortest distance across 2.67 Å (In–P, the film's atom first); contacts within 1.17 times their covalent radii and 0.7 Å of both atoms' shortest: In–P 2.1 per nm² at 2.67–2.72 Å, Se–In 2.1 per nm² at 2.71–2.86 Å, In–In 2.1 per nm² at 3.06–3.16 Å", "structure": {"cell_A": [[0.0, 7.999, 0.0], [-11.999, -4.0, 0.0], [0.0, 0.0, 64.0]], "symbols": "In P P Al Al P P In In P P Al Al P P In In P P Al Al P P In In P P Al Al P P In In P P Al Al P P In In P P Al Al P P In In P P Al Al P P In In P P Al Al P P In In P P Al Al P P In In P P Al Al P P In In P P Al Al P P In In P P Al Al P P In In Se In Se In In Se Se In In Se In Se In In Se In Se In In Se Se In In Se In Se In In Se In Se In In Se Se In In Se In Se In In Se In Se In In Se Se In In Se In Se In In Se In Se In In Se Se In In Se In Se In In Se In Se In In Se Se In In Se In Se In", "substrate_atoms": 96, "positions_from_the_learned_potential_A": [[-8.0, 0.01, 7.56], [-8.0, -2.35, 7.86], [-8.0, 2.36, 7.86], [-6.0, 2.0, 9.22], [-6.0, -2.0, 9.22], [-5.98, 4.0, 10.54], [-10.01, 4.0, 10.54], [-8.0, 0.0, 12.09], [-8.0, 4.0, 12.09], [-8.0, -2.0, 13.64], [-8.0, 2.0, 13.64], [-6.0, 2.0, 14.93], [-6.0, -2.0, 14.93], [-6.0, 4.0, 16.22], [-10.0, 4.0, 16.22], [-8.0, 0.0, 17.77], [-8.0, 4.0, 17.77], [-8.0, -2.0, 19.32], [-8.0, 2.0, 19.32], [-6.0, 2.0, 20.62], [-6.0, -2.0, 20.62], [-6.0, 4.0, 21.91], [-10.0, 4.0, 21.91], [-8.0, -0.0, 23.51], [-8.0, 4.01, 23.48], [-8.02, -2.02, 25.07], [-7.97, 2.03, 25.05], [-5.94, 1.96, 26.38], [-5.97, -1.97, 26.37], [-5.59, 4.0, 27.73], [-10.31, 4.01, 27.57], [-7.95, 3.96, 27.98], [-0.0, 0.01, 7.56], [-0.0, 5.65, 7.86], [-0.0, 2.36, 7.86], [-10.0, -2.0, 9.22], [-10.0, 2.0, 9.22], [-9.98, -0.0, 10.54], [-2.02, 4.0, 10.54], [0.0, 0.0, 12.09], [0.0, 4.0, 12.09], [-0.0, 6.0, 13.64], [0.0, 2.0, 13.64], [-10.0, -2.0, 14.93], [-10.0, 2.0, 14.93], [-10.0, 0.0, 16.22], [-2.0, 4.0, 16.22], [0.0, 0.0, 17.77], [0.0, 4.0, 17.77], [-0.0, 6.0, 19.32], [0.0, 2.0, 19.32], [-10.0, -2.0, 20.62], [-10.0, 2.0, 20.62], [-10.0, 0.0, 21.91], [-2.0, 4.0, 21.91], [-12.0, -4.0, 23.48], [-12.0, 0.01, 23.44], [-0.0, 5.98, 24.98], [-0.0, 2.03, 24.97], [-10.07, -1.87, 26.35], [-10.03, 1.91, 26.3], [-9.75, 0.03, 27.71], [-2.29, 4.01, 27.64], [-0.01, 4.37, 28.69], [-4.0, 4.01, 7.56], [-4.0, 1.65, 7.86], [-4.0, 6.36, 7.86], [-2.0, 6.0, 9.22], [-2.0, 2.0, 9.22], [-1.98, -0.0, 10.54], [-6.02, 0.0, 10.54], [-4.0, 4.0, 12.09], [-4.0, 0.0, 12.09], [-4.0, 2.0, 13.64], [-4.0, 6.0, 13.64], [-2.0, 6.0, 14.93], [-2.0, 2.0, 14.93], [-2.0, -0.0, 16.22], [-6.0, 0.0, 16.22], [-4.0, 4.0, 17.77], [-4.0, 0.0, 17.77], [-4.0, 2.0, 19.32], [-4.0, 6.0, 19.32], [-2.0, 6.0, 20.62], [-2.0, 2.0, 20.62], [-2.0, -0.0, 21.91], [-6.0, 0.0, 21.91], [-4.0, 3.99, 23.48], [-4.0, 0.0, 23.46], [-3.98, 1.98, 25.01], [-4.01, 6.01, 24.99], [-2.0, 5.93, 26.27], [-1.97, 2.1, 26.29], [-1.82, 0.01, 27.5], [-6.33, -0.01, 27.69], [-4.07, -0.12, 28.56], [-6.53, 0.05, 56.12], [-9.4, 0.04, 56.44], [-9.64, -1.96, 54.77], [-7.06, -1.96, 53.78], [-10.94, -1.96, 52.32], [-7.1, 0.05, 51.94], [-3.57, 2.05, 51.8], [-9.58, 0.03, 51.05], [-1.21, 2.05, 50.72], [-4.76, 4.04, 50.45], [-1.0, 4.04, 48.94], [-9.97, -2.02, 48.6], [-7.07, -1.95, 48.52], [-3.53, 4.06, 47.98], [-6.96, 0.05, 46.8], [-3.43, 2.07, 46.27], [-0.53, 2.16, 46.18], [-9.49, 0.07, 45.85], [-5.53, 0.04, 44.43], [-9.33, -1.93, 44.07], [-0.9, 4.04, 43.74], [-6.91, -1.95, 43.08], [-3.33, 4.08, 42.76], [-11.53, -1.98, 42.39], [-3.5, 2.08, 40.98], [-6.54, 0.16, 40.64], [-9.44, 0.07, 40.55], [-0.97, 2.06, 40.02], [-9.53, -1.93, 38.84], [-1.08, 4.06, 38.31], [-3.97, 3.97, 38.22], [-7.0, -1.95, 37.89], [-10.82, -1.93, 36.38], [-7.22, 0.05, 36.12], [-3.53, 2.06, 35.79], [-9.55, 0.05, 35.03], [-1.06, 2.09, 34.76], [-4.93, 4.04, 34.57], [-1.08, 4.02, 32.89], [-3.66, 4.08, 32.1], [-3.57, 1.95, 30.51], [-0.82, 1.95, 30.13], [-6.53, 4.05, 56.12], [-9.4, 4.04, 56.44], [-9.64, 2.04, 54.77], [-7.06, 2.04, 53.78], [-10.94, 2.03, 52.32], [-7.1, 4.05, 51.94], [-3.57, 6.05, 51.8], [-9.58, 4.03, 51.05], [-1.21, 6.05, 50.72], [-4.76, 0.04, 50.45], [-1.0, 0.04, 48.94], [-9.97, 1.97, 48.6], [-7.07, 2.05, 48.52], [-3.53, 0.06, 47.98], [-6.96, 4.05, 46.8], [-3.43, 6.07, 46.27], [-0.53, 6.16, 46.18], [-9.49, 4.07, 45.85], [-5.53, 4.04, 44.43], [-9.33, 2.07, 44.07], [-0.9, 0.04, 43.74], [-6.91, 2.05, 43.08], [-3.33, 0.08, 42.76], [-11.53, 2.02, 42.39], [-3.5, 6.08, 40.98], [-6.54, 4.16, 40.64], [-9.44, 4.07, 40.55], [-0.97, 6.06, 40.02], [-9.53, 2.07, 38.84], [-1.08, 0.06, 38.31], [-3.97, -0.03, 38.22], [-7.0, 2.05, 37.89], [-10.81, 2.03, 36.37], [-7.24, 4.05, 36.12], [-3.5, 6.01, 35.8], [-9.59, 4.06, 35.04], [-1.04, 6.0, 34.72], [-4.9, 0.03, 34.6], [-0.93, 0.08, 33.03], [-3.48, -0.02, 32.26], [-3.31, 6.1, 30.48], [-0.15, 7.16, 29.45]], "relaxed_positions_A": [[-8.0, 0.01, 7.56], [-8.0, -2.35, 7.86], [-8.0, 2.36, 7.86], [-6.0, 2.0, 9.22], [-6.0, -2.0, 9.22], [-5.98, 4.0, 10.54], [-10.01, 4.0, 10.54], [-8.0, 0.0, 12.09], [-8.0, 4.0, 12.09], [-8.0, -2.0, 13.64], [-8.0, 2.0, 13.64], [-6.0, 2.0, 14.93], [-6.0, -2.0, 14.93], [-6.0, 4.0, 16.22], [-10.0, 4.0, 16.22], [-8.0, 0.0, 17.77], [-8.0, 4.0, 17.77], [-8.0, -2.0, 19.32], [-8.0, 2.0, 19.32], [-6.0, 2.0, 20.62], [-6.0, -2.0, 20.62], [-6.0, 4.0, 21.91], [-10.0, 4.0, 21.91], [-8.0, -0.0, 23.48], [-8.0, 4.0, 23.46], [-7.99, -2.02, 25.04], [-7.97, 2.02, 25.04], [-5.95, 1.95, 26.37], [-5.98, -1.98, 26.36], [-5.6, 3.99, 27.72], [-10.28, 4.03, 27.58], [-7.94, 3.97, 28.08], [-0.0, 0.01, 7.56], [-0.0, 5.65, 7.86], [-0.0, 2.36, 7.86], [-10.0, -2.0, 9.22], [-10.0, 2.0, 9.22], [-9.98, -0.0, 10.54], [-2.02, 4.0, 10.54], [0.0, 0.0, 12.09], [0.0, 4.0, 12.09], [0.0, 6.0, 13.64], [0.0, 2.0, 13.64], [-10.0, -2.0, 14.93], [-10.0, 2.0, 14.93], [-10.0, 0.0, 16.22], [-2.0, 4.0, 16.22], [0.0, 0.0, 17.77], [0.0, 4.0, 17.77], [0.0, 6.0, 19.32], [0.0, 2.0, 19.32], [-10.0, -2.0, 20.62], [-10.0, 2.0, 20.62], [-10.0, 0.0, 21.91], [-2.0, 4.0, 21.91], [-12.0, -3.99, 23.47], [-12.0, 0.01, 23.44], [0.0, 5.99, 25.0], [0.01, 2.03, 24.99], [-10.02, -1.88, 26.31], [-10.0, 1.94, 26.29], [-9.67, 0.02, 27.73], [-2.31, 4.0, 27.69], [0.01, 4.13, 28.45], [-4.0, 4.01, 7.56], [-4.0, 1.65, 7.86], [-4.0, 6.36, 7.86], [-2.0, 6.0, 9.22], [-2.0, 2.0, 9.22], [-1.98, -0.0, 10.54], [-6.02, 0.0, 10.54], [-4.0, 4.0, 12.09], [-4.0, 0.0, 12.09], [-4.0, 2.0, 13.64], [-4.0, 6.0, 13.64], [-2.0, 6.0, 14.93], [-2.0, 2.0, 14.93], [-2.0, 0.0, 16.22], [-6.0, 0.0, 16.22], [-4.0, 4.0, 17.77], [-4.0, 0.0, 17.77], [-4.0, 2.0, 19.32], [-4.0, 6.0, 19.32], [-2.0, 6.0, 20.62], [-2.0, 2.0, 20.62], [-2.0, 0.0, 21.91], [-6.0, 0.0, 21.91], [-4.0, 3.99, 23.47], [-4.0, -0.0, 23.46], [-3.99, 1.99, 25.02], [-4.01, 6.0, 25.01], [-2.0, 5.95, 26.29], [-1.98, 2.08, 26.3], [-1.84, 0.02, 27.55], [-6.34, -0.02, 27.69], [-4.1, -0.13, 28.59], [-6.62, 0.02, 56.15], [-9.49, 0.01, 56.47], [-9.73, -1.98, 54.8], [-7.15, -1.98, 53.81], [-11.03, -1.99, 52.35], [-7.19, 0.02, 51.96], [-3.66, 2.02, 51.83], [-9.68, 0.01, 51.08], [-1.3, 2.02, 50.74], [-4.86, 4.02, 50.48], [-1.09, 4.02, 48.96], [-10.07, -2.05, 48.63], [-7.16, -1.97, 48.54], [-3.62, 4.04, 48.01], [-7.05, 0.03, 46.83], [-3.52, 2.04, 46.29], [-0.63, 2.13, 46.21], [-9.58, 0.05, 45.87], [-5.62, 0.02, 44.46], [-9.42, -1.95, 44.09], [-0.99, 4.02, 43.77], [-7.0, -1.97, 43.11], [-3.42, 4.06, 42.78], [-11.62, -2.0, 42.41], [-3.59, 2.06, 41.0], [-6.63, 0.14, 40.67], [-9.53, 0.05, 40.58], [-1.06, 2.03, 40.05], [-9.62, -1.95, 38.86], [-1.17, 4.03, 38.33], [-4.06, 3.94, 38.24], [-7.1, -1.98, 37.92], [-10.85, -1.94, 36.37], [-7.27, 0.02, 36.16], [-3.56, 2.04, 35.8], [-9.57, 0.02, 34.99], [-1.11, 2.07, 34.76], [-5.0, 4.02, 34.63], [-1.17, 3.96, 32.84], [-3.81, 4.08, 32.12], [-3.69, 1.94, 30.52], [-0.92, 1.92, 30.52], [-6.62, 4.02, 56.15], [-9.49, 4.01, 56.47], [-9.73, 2.01, 54.8], [-7.15, 2.02, 53.81], [-11.03, 2.01, 52.35], [-7.19, 4.02, 51.96], [-3.66, 6.02, 51.83], [-9.68, 4.01, 51.08], [-1.3, 6.02, 50.74], [-4.86, 0.02, 50.48], [-1.09, 0.02, 48.96], [-10.07, 1.95, 48.63], [-7.16, 2.03, 48.54], [-3.62, 0.04, 48.01], [-7.05, 4.03, 46.83], [-3.52, 6.04, 46.29], [-0.63, 6.13, 46.21], [-9.58, 4.05, 45.87], [-5.62, 4.02, 44.46], [-9.42, 2.05, 44.09], [-0.99, 0.02, 43.77], [-7.0, 2.02, 43.11], [-3.42, 0.06, 42.78], [-11.62, 2.0, 42.41], [-3.59, 6.06, 41.0], [-6.63, 4.14, 40.67], [-9.53, 4.05, 40.58], [-1.06, 6.03, 40.05], [-9.62, 2.05, 38.86], [-1.17, 0.03, 38.33], [-4.06, -0.06, 38.24], [-7.1, 2.02, 37.92], [-10.8, 2.01, 36.34], [-7.31, 4.03, 36.16], [-3.51, 5.98, 35.79], [-9.62, 4.05, 35.01], [-1.06, 5.97, 34.7], [-4.95, -0.01, 34.66], [-1.03, 0.07, 32.99], [-3.63, -0.05, 32.27], [-3.36, 6.08, 30.49], [-0.1, 7.05, 29.34]], "largest_force_eV_per_A": 0.028}, "notes_on_the_results": {"warnings": ["AlInP₂'s bare levels, and so the dipole, are those of its partly filled plane, and may be far from a real surface's. So may the line-up, where the crystals hardly bond.", "The joined cell has rearranged, moving an atom of In in In₄Se₃ by 1.4 Å, and another search could end elsewhere."]}, "run_times": ["structure search with the learned potential PET-MAD and D3 (180 atoms): 363 s on 16 vCPUs (AMD EPYC).", "r²SCAN+rVV10 potentials and edges of a bulk crystal in our DFT code, 2 runs (4 to 28 atoms): 5 to 11 s each on 16 vCPUs (AMD EPYC).", "HSE06 band edges of a bulk crystal in our DFT code (4 atoms): 7 s on 16 vCPUs (AMD EPYC).", "HSE06 band edges of a bulk crystal in our DFT code (28 atoms): 13 s on 60 vCPUs (AMD EPYC).", "r²SCAN+rVV10 relaxation of a slab in our DFT code, 3 runs (84 to 180 atoms): 61 to 802 s each on 16 vCPUs (AMD EPYC).", "r²SCAN+rVV10 single point of a slab in our DFT code, 3 runs (84 to 180 atoms): 45 to 298 s each on 16 vCPUs (AMD EPYC)."]}